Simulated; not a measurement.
{"material": "F-43m BeS(100) on Fm-3m SrS(100)", "family": "junctions of semiconductors and insulators", "design": {"substrate": "SrS", "film": "BeS", "fit": 1}, "method": "One abrupt interface between two stoichiometric slabs in vacuum, at 0 K, with the film strained to the substrate. Indices are on the axes of each space group's standard setting. Each crystal was relaxed beforehand in r²SCAN+rVV10 in VASP. The learned potential PET-MAD ranked its faces and endings, and with D3 chose the arrangement, and but for magnetic metals and some other magnets set the film's thinning and inner displacements and each slab's far face, which DFT holds as they are. r²SCAN+rVV10 in our DFT code (PAW, 480 eV, dipole correction) relaxed up to 6 Å on each side of the interface, and the same atoms of each slab alone, for up to three pairs of endings. The values are those of the pair with the highest work of separation less the cost of its two cuts, which is the potential's less what the bare slabs gain in DFT. Band edges are those of the unstrained bulk crystals in HSE06, plus any spin–orbit shift from r²SCAN in VASP, lined up by the atoms' potentials in each slab's middle, and followed to the interface along any field there.", "check_against_measurements": {"summary": "The valence offsets were compared with published measurements on 103 pairs, whatever face was measured, and the conduction offsets on 40, many of them derived from measured gaps. They were 0.91 and 0.93 eV off (root mean square). Half of the valence offsets were within 0.38 eV, but 19 missed by over 1 eV, and the worst by 3.9 eV. Sorted afterwards, those with a face that is said to be made neutral by a partly filled plane, or with a warning of a field, did no better than predicting no change, and those with a gap of over 6 eV were about 1.2 eV off. The work and the dipole are unchecked. About a fifth of the library was added after this comparison: most of its magnets, ordered alloys and semimetals, every crystal of over 24 atoms, and those with Pr, Nd or a noble gas.", "properties": {"valence offset": {"bar": "missed, with a mean error in a change of 0.92 eV, against a bar of 0.35 and 1.76 for predicting no change", "least_change_taken_as_resolved": "0.95 eV"}, "conduction offset": {"bar": "missed, with a mean error in a change of 0.70 eV, against a bar of 0.35 and 1.42 for predicting no change", "least_change_taken_as_resolved": "0.95 eV"}}}, "known_limit": "Our DFT code often warns that a k-mesh, which is shifted off Γ, lacks the crystal's symmetry. For 107 bulk crystals with that warning, the HSE06 gaps were within 0.1 eV of VASP's. Its effect on the slabs is untested.", "warnings": ["Nothing tests how far the two crystals would react in time, or whether this interface could be grown. Other faces, endings or oxygen contents can give very different values."], "caution": "Some of these results are doubtful; see the notes after them.", "substrate": {"formula": "SrS", "space_group": "Fm-3m", "lattice_lengths_A": [6.025, 6.025, 6.025], "face": "(100)", "cells_in_the_ending": 1, "outer_planes_before_relaxing": "SrS, SrS at 3.0 Å", "on_the_relaxed_bare_face": "each element's outermost atom lies at a depth of 0.0 Å for S and 0.0 Å for Sr", "hse06_gap_eV": 3.42, "r2scan_rvv10_gap_without_spin_orbit_coupling_eV": 2.86, "spin_orbit_coupling_included": true, "bare_ionisation_energy_eV": 5.1, "bare_electron_affinity_eV": 1.69}, "film": {"formula": "BeS", "space_group": "F-43m", "lattice_lengths_A": [4.865, 4.865, 4.865], "face": "(100)", "cells_in_the_ending": 2, "outer_planes_before_relaxing": "Be, S₂ at 1.2 Å, Be₂ at 2.4 Å", "on_the_relaxed_bare_face": "each element's outermost atom lies at a depth of 0.0 Å for Be and 0.2 Å for S", "note": "The lattice lengths are the unstrained crystal's, and the bare levels the strained film's.", "hse06_gap_eV": 4.08, "r2scan_rvv10_gap_without_spin_orbit_coupling_eV": 3.53, "spin_orbit_coupling_included": false, "bare_ionisation_energy_eV": 6.39, "bare_electron_affinity_eV": 2.31}, "fit": "8 cells of BeS(100) on 5 of SrS(100), with [001] along [01-3], in 90.7 Å² and 188 atoms; the film is strained by −2.1% and −2.1% in the plane and +1.8% along its normal", "values": {"valence_offset_eV": 0.72, "conduction_offset_eV": 1.38, "work_of_separation_J_per_m2": 0.89, "shortest_distance_across_A": 2.09, "interface_dipole_eV": 2.01, "alignment": "staggered (type II), with the lower conduction edge in SrS and the higher valence edge in BeS"}, "standard_errors": {}, "definitions": {"valence_offset_eV": "The film's valence edge less the substrate's.", "conduction_offset_eV": "The film's conduction edge less the substrate's.", "work_of_separation_J_per_m2": "The energy to part the interface into two relaxed slabs, with the film still strained.", "shortest_distance_across_A": "The shortest distance between an atom of the substrate and one of the film.", "interface_dipole_eV": "How far joining raises the film's levels against the substrate's, from where a common vacuum level puts them."}, "search": ["the learned potential PET-MAD, with D3's dispersion, relaxed 32 placings of 2 pairs of endings, and has a work of separation of 0.94 J/m² for this one", "SrS ends, before relaxing and in one cell of its face, in SrS, SrS at 3.0 Å", "BeS(100) is made neutral by a partly filled outer plane, and ends, before relaxing and in 2 cells of its face, in Be, S₂ at 1.2 Å, Be₂ at 2.4 Å"], "other_endings": ["in the same DFT with BeS ending in S, Be₂ at 1.2 Å, S₂ at 2.4 Å, which ranks 0.70 J/m² behind: valence offset −3.01 eV, conduction offset −2.35 eV, dipole +0.48 eV and work of separation 0.21 J/m², with a bare ionisation energy of 8.60 eV for BeS and S–Sr nearest across (its joined cell's furthest atom, of Be, moved 0.46 Å)"], "bonding": "shortest distance across 2.09 Å (Be–S, the film's atom first); contacts within 1.17 times their covalent radii and 0.7 Å of both atoms' shortest: Be–S 4.4 per nm² at 2.09–2.10 Å, S–Sr 8.8 per nm² at 3.00–3.29 Å", "structure": {"cell_A": [[4.26, 8.521, 0.0], [-8.521, 4.26, 0.0], [0.0, 0.0, 50.4]], "symbols": "Sr S Sr S Sr S Sr S Sr S Sr S Sr S Sr S Sr S Sr S Sr S Sr S Sr S Sr S Sr S Sr S Sr S Sr S Sr S Sr S Sr S Sr S Sr S Sr S Sr S Sr S Sr S Sr S Sr S Sr S Be S S Be Be S S Be Be S S Be Be S S Be Be S S Be Be S S Be Be S S Be Be S S Be Be S S Be Be S S Be Be S S Be Be S S Be Be S S Be Be S S Be Be S S Be Be S S Be Be S S Be Be S S Be Be S S Be Be S S Be Be S S Be Be S S Be Be S S Be Be S S Be Be S S Be Be S S Be Be S S Be Be S S Be Be S S Be Be S S Be Be S S Be Be S S Be", "substrate_atoms": 60, "positions_from_the_learned_potential_A": [[-2.13, 6.39, 7.54], [-4.26, 8.52, 7.49], [-4.26, 4.26, 10.48], [-2.13, 6.39, 10.5], [-2.13, 6.39, 13.5], [-4.26, 4.26, 13.5], [-4.26, 4.26, 16.52], [-2.13, 6.39, 16.52], [-2.13, 6.39, 19.44], [-4.27, 4.2, 19.48], [-4.03, 4.19, 22.41], [-2.13, 6.39, 22.23], [-2.13, 10.65, 7.54], [-8.52, 4.26, 7.49], [-4.26, 8.52, 10.48], [-2.13, 10.65, 10.5], [-2.13, 10.65, 13.5], [-4.26, 8.52, 13.5], [-4.26, 8.52, 16.52], [-2.13, 10.65, 16.52], [-2.2, 10.64, 19.52], [-4.33, 8.52, 19.6], [-4.33, 8.27, 22.8], [-2.29, 10.54, 22.54], [-6.39, 6.39, 7.54], [0.0, 4.26, 7.49], [-8.52, 4.26, 10.48], [-6.39, 6.39, 10.5], [-6.39, 6.39, 13.5], [0.0, 0.0, 13.5], [0.0, 0.0, 16.52], [-6.39, 6.39, 16.52], [-6.39, 6.36, 19.53], [-0.0, 0.0, 19.57], [0.0, 0.01, 22.78], [-6.27, 6.06, 22.52], [2.13, 6.39, 7.54], [0.0, 8.52, 7.49], [0.0, 4.26, 10.48], [2.13, 6.39, 10.5], [2.13, 6.39, 13.5], [-0.0, 4.26, 13.5], [-0.0, 4.26, 16.52], [2.13, 6.39, 16.52], [2.12, 6.42, 19.53], [0.06, 4.27, 19.6], [0.08, 4.51, 22.8], [2.01, 6.74, 22.52], [-2.13, 2.13, 7.54], [-4.26, 4.26, 7.49], [0.0, 8.52, 10.48], [-2.13, 2.13, 10.5], [-2.13, 2.13, 13.5], [-0.0, 8.52, 13.5], [-0.0, 8.52, 16.52], [-2.13, 2.13, 16.52], [-2.06, 2.15, 19.52], [0.0, 8.59, 19.48], [-0.24, 8.58, 22.42], [-1.97, 2.26, 22.54], [-2.12, 6.4, 42.91], [0.39, 3.69, 42.69], [-2.51, 2.72, 42.69], [0.0, 5.34, 41.42], [-3.19, 4.27, 41.41], [-1.59, 4.81, 40.17], [-0.53, 1.6, 40.17], [-2.13, 6.4, 38.94], [-1.06, 3.21, 38.95], [0.54, 3.74, 37.72], [-2.66, 2.68, 37.72], [0.0, 5.34, 36.48], [-3.19, 4.27, 36.48], [-1.59, 4.81, 35.24], [-0.53, 1.61, 35.24], [-2.13, 6.4, 34.01], [-1.06, 3.21, 34.01], [0.54, 3.74, 32.77], [-2.66, 2.68, 32.77], [0.0, 5.34, 31.53], [-3.19, 4.27, 31.53], [-1.59, 4.81, 30.29], [-0.53, 1.61, 30.29], [-2.13, 6.4, 29.06], [-1.1, 3.19, 29.07], [0.49, 3.75, 27.89], [-2.69, 2.65, 27.78], [-0.15, 5.25, 26.62], [-7.39, 6.49, 26.67], [-1.72, 4.68, 25.24], [-0.36, 1.55, 25.39], [-1.66, 2.76, 24.53], [-4.25, 2.14, 42.91], [2.52, 7.95, 42.69], [-0.38, 6.98, 42.69], [-2.13, 1.08, 41.42], [-1.06, 8.53, 41.41], [0.54, 9.07, 40.17], [1.6, 5.86, 40.17], [-4.26, 2.14, 38.94], [1.07, 7.47, 38.95], [2.67, 8.0, 37.72], [-0.53, 6.94, 37.72], [-2.13, 1.08, 36.48], [-1.06, 8.53, 36.48], [0.54, 9.07, 35.24], [1.6, 5.87, 35.24], [-4.26, 2.14, 34.01], [1.07, 7.47, 34.01], [2.67, 8.0, 32.77], [-0.53, 6.94, 32.77], [-2.13, 1.08, 31.53], [-1.06, 8.53, 31.53], [0.54, 9.07, 30.29], [1.6, 5.87, 30.29], [-4.26, 2.14, 29.05], [1.04, 7.46, 29.06], [2.66, 7.97, 27.86], [-0.56, 6.94, 27.8], [-2.03, 1.03, 26.6], [3.13, 6.31, 26.67], [0.71, 9.01, 25.22], [1.51, 5.64, 25.5], [1.51, 7.27, 24.48], [-6.38, 8.53, 42.91], [-3.87, 5.82, 42.69], [-6.77, 4.85, 42.69], [-4.26, 7.47, 41.42], [1.07, 2.14, 41.41], [-5.85, 6.94, 40.17], [-4.79, 3.73, 40.17], [2.13, 4.27, 38.94], [-5.32, 5.34, 38.95], [-3.72, 5.87, 37.72], [-6.92, 4.81, 37.72], [-4.26, 7.47, 36.48], [1.07, 2.14, 36.48], [-5.85, 6.94, 35.24], [-4.79, 3.74, 35.24], [2.13, 4.27, 34.01], [-5.32, 5.34, 34.01], [-3.72, 5.87, 32.77], [-6.92, 4.81, 32.77], [-4.26, 7.47, 31.53], [1.07, 2.14, 31.53], [-5.85, 6.94, 30.29], [-4.79, 3.74, 30.29], [2.13, 4.27, 29.08], [-5.3, 5.35, 29.06], [-3.69, 5.87, 27.8], [-6.91, 4.83, 27.86], [-4.11, 7.55, 26.62], [-3.29, 4.26, 26.53], [-5.77, 7.16, 25.5], [-4.96, 3.79, 25.22], [-5.77, 5.53, 24.48], [-8.51, 4.27, 42.91], [-1.74, 10.08, 42.69], [-4.64, 9.11, 42.69], [-6.39, 3.21, 41.42], [3.2, 6.4, 41.41], [-3.72, 11.2, 40.17], [-2.66, 7.99, 40.17], [0.0, 0.01, 38.94], [-3.19, 9.6, 38.95], [-1.59, 10.13, 37.72], [-4.79, 9.07, 37.72], [-6.39, 3.21, 36.48], [3.2, 6.4, 36.48], [-3.72, 11.2, 35.24], [-2.66, 8.0, 35.24], [0.0, 0.01, 34.01], [-3.19, 9.6, 34.01], [-1.59, 10.13, 32.77], [-4.79, 9.07, 32.77], [-6.39, 3.21, 31.53], [3.2, 6.4, 31.53], [-3.72, 11.2, 30.29], [-2.66, 8.0, 30.29], [0.0, 0.01, 29.07], [-3.15, 9.61, 29.07], [-1.57, 10.15, 27.77], [-4.74, 9.06, 27.89], [-6.49, 3.25, 26.6], [-0.96, 8.54, 26.52], [-3.89, 11.25, 25.39], [-2.53, 8.12, 25.24], [-2.61, 10.04, 24.53]], "relaxed_positions_A": [[-2.13, 6.39, 7.54], [-4.26, 8.52, 7.49], [-4.26, 4.26, 10.48], [-2.13, 6.39, 10.5], [-2.13, 6.39, 13.5], [-4.26, 4.26, 13.5], [-4.26, 4.26, 16.52], [-2.13, 6.39, 16.52], [-2.13, 6.39, 19.44], [-4.27, 4.2, 19.48], [-4.04, 4.19, 22.41], [-2.13, 6.39, 22.22], [-2.13, 10.65, 7.54], [-8.52, 4.26, 7.49], [-4.26, 8.52, 10.48], [-2.13, 10.65, 10.5], [-2.13, 10.65, 13.5], [-4.26, 8.52, 13.5], [-4.26, 8.52, 16.52], [-2.13, 10.65, 16.52], [-2.2, 10.64, 19.51], [-4.33, 8.52, 19.6], [-4.33, 8.28, 22.77], [-2.28, 10.54, 22.53], [-6.39, 6.39, 7.54], [0.0, 4.26, 7.49], [-8.52, 4.26, 10.48], [-6.39, 6.39, 10.5], [-6.39, 6.39, 13.5], [0.0, 0.0, 13.5], [0.0, 0.0, 16.52], [-6.39, 6.39, 16.52], [-6.39, 6.36, 19.53], [-0.0, 0.0, 19.57], [-0.0, 0.01, 22.78], [-6.28, 6.06, 22.53], [2.13, 6.39, 7.54], [0.0, 8.52, 7.49], [0.0, 4.26, 10.48], [2.13, 6.39, 10.5], [2.13, 6.39, 13.5], [0.0, 4.26, 13.5], [0.0, 4.26, 16.52], [2.13, 6.39, 16.52], [2.12, 6.43, 19.53], [0.07, 4.27, 19.6], [0.07, 4.51, 22.78], [2.02, 6.73, 22.53], [-2.13, 2.13, 7.54], [-4.26, 4.26, 7.49], [0.0, 8.52, 10.48], [-2.13, 2.13, 10.5], [-2.13, 2.13, 13.5], [0.0, 8.52, 13.5], [0.0, 8.52, 16.52], [-2.13, 2.13, 16.52], [-2.06, 2.15, 19.52], [0.0, 8.59, 19.48], [-0.23, 8.59, 22.41], [-1.98, 2.25, 22.54], [-2.12, 6.39, 42.92], [0.39, 3.69, 42.71], [-2.51, 2.72, 42.71], [0.0, 5.33, 41.43], [-3.19, 4.27, 41.43], [-1.6, 4.81, 40.19], [-0.53, 1.6, 40.19], [-2.13, 6.4, 38.96], [-1.06, 3.2, 38.96], [0.54, 3.74, 37.74], [-2.66, 2.67, 37.74], [0.0, 5.33, 36.5], [-3.19, 4.27, 36.5], [-1.59, 4.8, 35.26], [-0.53, 1.61, 35.26], [-2.13, 6.4, 34.02], [-1.06, 3.2, 34.02], [0.54, 3.74, 32.79], [-2.66, 2.67, 32.79], [0.0, 5.33, 31.55], [-3.19, 4.27, 31.55], [-1.59, 4.8, 30.31], [-0.53, 1.61, 30.31], [-2.13, 6.4, 29.08], [-1.1, 3.19, 29.08], [0.5, 3.74, 27.91], [-2.69, 2.65, 27.79], [-0.14, 5.25, 26.63], [-7.39, 6.49, 26.67], [-1.72, 4.67, 25.25], [-0.37, 1.55, 25.4], [-1.64, 2.77, 24.53], [-4.25, 2.13, 42.92], [2.52, 7.95, 42.71], [-0.38, 6.98, 42.71], [-2.13, 1.07, 41.43], [-1.06, 8.53, 41.43], [0.53, 9.07, 40.19], [1.6, 5.86, 40.19], [-4.26, 2.14, 38.96], [1.07, 7.46, 38.96], [2.67, 8.0, 37.74], [-0.53, 6.93, 37.74], [-2.13, 1.07, 36.5], [-1.06, 8.53, 36.5], [0.54, 9.06, 35.26], [1.6, 5.87, 35.26], [-4.26, 2.14, 34.02], [1.07, 7.46, 34.02], [2.67, 8.0, 32.79], [-0.53, 6.93, 32.79], [-2.13, 1.07, 31.55], [-1.06, 8.53, 31.55], [0.54, 9.06, 30.31], [1.6, 5.87, 30.31], [-4.26, 2.14, 29.06], [1.04, 7.45, 29.07], [2.66, 7.97, 27.87], [-0.56, 6.93, 27.82], [-2.03, 1.02, 26.61], [3.14, 6.31, 26.67], [0.7, 9.0, 25.23], [1.51, 5.64, 25.5], [1.51, 7.27, 24.49], [-6.38, 8.52, 42.92], [-3.87, 5.82, 42.71], [-6.77, 4.85, 42.71], [-4.26, 7.46, 41.43], [1.07, 2.14, 41.43], [-5.86, 6.94, 40.19], [-4.79, 3.73, 40.19], [2.13, 4.27, 38.96], [-5.32, 5.33, 38.96], [-3.73, 5.87, 37.74], [-6.92, 4.8, 37.74], [-4.26, 7.46, 36.5], [1.07, 2.14, 36.5], [-5.86, 6.93, 35.26], [-4.79, 3.74, 35.26], [2.13, 4.27, 34.02], [-5.32, 5.33, 34.02], [-3.73, 5.87, 32.79], [-6.92, 4.8, 32.79], [-4.26, 7.46, 31.55], [1.07, 2.14, 31.55], [-5.86, 6.93, 30.31], [-4.79, 3.74, 30.31], [2.13, 4.27, 29.1], [-5.3, 5.34, 29.07], [-3.69, 5.87, 27.82], [-6.92, 4.83, 27.87], [-4.12, 7.54, 26.63], [-3.29, 4.26, 26.54], [-5.77, 7.15, 25.5], [-4.96, 3.8, 25.23], [-5.77, 5.52, 24.49], [-8.51, 4.26, 42.92], [-1.74, 10.08, 42.71], [-4.64, 9.11, 42.71], [-6.39, 3.2, 41.43], [3.2, 6.4, 41.43], [-3.73, 11.2, 40.19], [-2.66, 7.99, 40.19], [0.0, 0.01, 38.96], [-3.19, 9.59, 38.96], [-1.59, 10.13, 37.74], [-4.79, 9.06, 37.74], [-6.39, 3.2, 36.5], [3.2, 6.4, 36.5], [-3.73, 11.19, 35.26], [-2.66, 8.0, 35.26], [0.0, 0.01, 34.02], [-3.19, 9.59, 34.02], [-1.59, 10.13, 32.79], [-4.79, 9.06, 32.79], [-6.39, 3.2, 31.55], [3.2, 6.4, 31.55], [-3.73, 11.19, 30.31], [-2.66, 8.0, 30.31], [0.0, 0.01, 29.09], [-3.15, 9.61, 29.08], [-1.56, 10.15, 27.79], [-4.75, 9.05, 27.91], [-6.48, 3.25, 26.61], [-0.96, 8.53, 26.54], [-3.88, 11.25, 25.4], [-2.54, 8.12, 25.24], [-2.61, 10.03, 24.53]], "largest_force_eV_per_A": 0.02}, "notes_on_the_results": {"warnings": ["BeS's bare levels, and so the dipole, are those of its partly filled plane, and may be far from a real surface's. So may the line-up, where the crystals hardly bond."]}, "run_times": ["structure search with the learned potential PET-MAD and D3 (188 atoms): 313 s on 16 vCPUs (Intel Xeon).", "r²SCAN+rVV10 potentials and edges of a bulk crystal in our DFT code, 2 runs (2 atoms): 4 s each on 16 vCPUs (AMD EPYC).", "HSE06 band edges of a bulk crystal in our DFT code, 2 runs (2 atoms): 4 to 6 s each on 16 vCPUs (AMD EPYC).", "r²SCAN+rVV10 relaxation of a slab in our DFT code, 5 runs (60 to 188 atoms): 25 to 255 s each on 16 vCPUs (AMD EPYC, Intel Xeon).", "r²SCAN+rVV10 single point of a slab in our DFT code, 5 runs (60 to 188 atoms): 18 to 150 s each on 16 vCPUs (AMD EPYC, Intel Xeon)."]}